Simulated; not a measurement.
{"title": "A radical breaks one of a surface atom's bonds (the etchant: H; the surface: α-cristobalite SiO₂(101) with 4.9 single silanols per nm²; the site: 1; the bond: to *O (a back bond); the atom's end groups: F; the atom's bonds to the solid: 3; the atom that the radical attacks: the reacting one; the atom's replaced neighbours: 1 NH)", "sort": "a radical breaks one of a surface atom's bonds", "series": [{"series": "A radical breaks one of a surface atom's bonds (the etchant: H; the surface: α-cristobalite SiO₂(101) with 4.9 single silanols per nm²; the site: 1; the atom's end groups: F; the atom's bonds to the solid: 3; the atom that the radical attacks: the reacting one; the atom's replaced neighbours: 1 NH; the kind of bond: one to the solid)", "what_changes": "the bond", "here": "to *O (a back bond)"}, {"series": "A radical breaks one of a surface atom's bonds (the etchant: H; the surface: α-cristobalite SiO₂(101) with 4.9 single silanols per nm²; the site: 1; the bond: to *O (a back bond); the atom's end groups: F; the atom's bonds to the solid: 3; the atom's replaced neighbours: 1 NH)", "what_changes": "the atom that the radical attacks", "here": "the reacting one"}, {"series": "A radical breaks one of a surface atom's bonds (the etchant: H; the surface: α-cristobalite SiO₂(101) with 4.9 single silanols per nm²; the site: 1; the atom's end groups: F; the atom's bonds to the solid: 3; the atom that the radical attacks: the reacting one; the kind of bond: one to the solid)", "what_changes": "the atom's replaced neighbours, and where an atom has unlike bonds the one that breaks", "here": "1 NH, bond to *O (a back bond)"}], "method": "The structures were to be converged with r²SCAN+rVV10 on a slab, in VASP 6.6.1, after any search for them with a learned potential.", "no_result": "The search with the potential found no path. Nor did the potential find a product that holds together.", "run_times": ["relaxations with the learned potential PET-MAD and D3(BJ) (112 atoms): 58 s on 8 vCPUs (Intel Xeon).", "r²SCAN+rVV10 relaxation in VASP, with the learned potential PET-MAD choosing the steps (112 atoms): 544 s on 16 vCPUs (AMD EPYC).", "r²SCAN+rVV10 single point in VASP, after a rough start in RPBE, 4 runs (112 to 113 atoms): 286 to 530 s each on 32 vCPUs (AMD EPYC, Intel Xeon).", "search for the step's paths with the learned potential PET-MAD and D3(BJ), 2 runs (113 atoms): 3,171 to 5,897 s each on 16 vCPUs (AMD EPYC).", "starts for a second search with the learned potential PET-MAD and D3(BJ), 2 runs (113 atoms): 265 to 393 s each on 8 vCPUs (AMD EPYC).", "searches for saddles and their ends with a learned potential, and not DFT, 2 runs (113 atoms): 10 to 79 s each on one shared H100.", "search for the lowest product with the learned potential PET-MAD and D3(BJ), 2 runs (113 atoms): 320 to 391 s each on 16 vCPUs (AMD EPYC, Intel Xeon).", "r²SCAN+rVV10 relaxation in VASP, with the learned potential PET-MAD choosing the steps, 3 runs (112 to 113 atoms): 292 to 5,169 s each on 32 vCPUs (AMD EPYC, Intel Xeon).", "r²SCAN+rVV10 relaxation of a molecule in VASP, with the learned potential PET-MAD choosing the steps (1 atoms): 103 s on 8 vCPUs (AMD EPYC).", "r²SCAN+rVV10 single point of a molecule in VASP, after a rough start in RPBE (1 atoms): 146 s on 8 vCPUs (AMD EPYC).", "rev-vdW-DF2 single point of a molecule in VASP, after a rough start in RPBE (1 atoms): 72 s on 8 vCPUs (AMD EPYC).", "RPBE single point of a molecule in VASP, after a rough start in RPBE (1 atoms): 32 s on 8 vCPUs (Intel Xeon).", "HSE06-D3(BJ) single point of a molecule in VASP, after a rough start in RPBE (1 atoms): 55 s on 8 vCPUs (AMD EPYC).", "rev-vdW-DF2 single point in VASP, after a rough start in RPBE, 2 runs (112 to 113 atoms): 152 to 333 s each on 16 vCPUs (AMD EPYC, Intel Xeon).", "RPBE single point in VASP, after a rough start in RPBE, 2 runs (112 to 113 atoms): 160 to 265 s each on 16 vCPUs (AMD EPYC, Intel Xeon).", "HSE06-D3(BJ) single point in VASP, after a rough start in RPBE, 2 runs (112 to 113 atoms): 497 to 938 s each on 32 vCPUs (AMD EPYC).", "r²SCAN+rVV10 force constants by finite differences in VASP, 2 runs (112 to 113 atoms): 1,570 to 4,280 s each on 32 vCPUs (AMD EPYC, Intel Xeon).", "r²SCAN+rVV10 force constants by finite differences in VASP (1 atoms): 307 s on 8 vCPUs (AMD EPYC).", "search for open lines to the bond with the learned potential PET-MAD and D3(BJ) (113 atoms): 369 s on 16 vCPUs (Intel Xeon).", "r²SCAN+rVV10 search for a direct attack in VASP, with the learned potential PET-MAD choosing the steps, 5 runs (113 atoms): 4,968 to 7,814 s each on 32 vCPUs (AMD EPYC, Intel Xeon)."]}